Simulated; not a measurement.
{"film": "amorphous In–Ga–Zn oxide (In:Ga:Zn = 3:1:1)", "defect": "an oxygen vacancy", "series": "Oxygen vacancies in amorphous In–Ga–Zn oxide (In:Ga:Zn = 3:1:1), from site to site", "method": "Plane-wave PAW DFT in our DFT code, at the one k-point (¼, ¼, ¼) and at the film's own fixed lattice. r²SCAN found the structures, with the middle of a smooth cutoff at 330 eV in the searches and then at 540 eV. HSE06, DD-PBE0 and HISS are single points at those structures, at 510 eV. DD-PBE0 has 1/ε∞ = 0.26 of exact exchange, by the film's calculated ε∞, and HISS is a double range-separated hybrid. An even number of electrons was relaxed without spin, and then tested for a lower magnetic state in r²SCAN, but in the hybrids only at saddles with a narrow gap. \"HSE06, relaxed\" is no single point, but has each structure converged again in HSE06. At each charge DFT relaxed starting structures about the site, and for a full shell that stayed there a learned potential proposed more. The lowest form at the site was taken, which needn't be the lowest in the cell. Where hops were searched, it then settled, step by step, into any lower minimum that it reaches with its electrons kept, either over less than 0.2 eV or, if that minimum is no hop away, by a way no higher than its lowest hop. Values are for the settled form unless they say otherwise. A vacancy lies at that O site of the perfect film which is left over when all O are matched to those by the least movement, so it can move while trapped electrons stay on some of the same metals. An ionised one often settles at another site, and its main level then includes that move. Annealing, which wasn't done, would let an ionised one find lower sites and the glass close up further about it, and so raise its levels. A hop moves an O or H by over 1.5 Å to another site, or changes what an H is bonded to. It keeps any trapped electrons at every minimum and saddle on its way, and in r²SCAN has a barrier back of at least 0.15 eV. Its barrier is r²SCAN's highest saddle over the start, with no zero-point energy or correction for images. Where it has several, those within 0.1 eV of that one were tested too, and some lower ones, as where its prefactor is large. Its rate adds the waiting time over any of them that lengthens the wait by a quarter or more in some method. An untested one may still be the slowest. A rate is along that one way, and counts no time in any minimum but the start. A hop's end may fall further. A single hop may be undone, so these aren't the activation energies of diffusion. Climbing-image nudged elastic bands (NEBs) ran towards the likeliest neighbouring minima. A saddle was sought at each hump, and any that converged was relaxed down both sides, until saddles, or NEBs with no hump, joined the two ends, or a few rounds had run. The lowest hops found are given, with each sort of end in turn. Rates are from harmonic transition-state theory with quantum modes and no thermal expansion, times Skodje and Truhlar's tunnelling factor for a parabolic barrier. A prefactor is one saddle's rate divided by exp(−barrier/kT), so it includes the zero-point energy, which the barrier leaves out. Every method's rate has r²SCAN's prefactor, in which any other mode within 15 cm⁻¹ of zero counts as 15. The modes are the whole cell's, at the lower cutoff. Structures and charges are r²SCAN's. In, Ga and Zn count as bonded to O within 2.65, 2.35 and 2.5 Å, and to H within 2.45, 2.2 and 2.25. A bond to O is broken or made if it passes that by 0.15 Å on both sides. Coordinates are in Å from the O, the vacant site, the H or the middle of two H.", "film's_making": "The film is modelled by 8 cubic, periodic and stoichiometric cells of 168 atoms, with no surface and no hydrogen of their own. A learned potential cooled each from a melt, at 10 K/ps from 1,900 to 700 K, at no pressure. r²SCAN relaxed the cells to zero pressure, though a cube keeps a shear stress of about 1 GPa, and aged them: it put a vacancy (neutral, and +2) or a proton at each O, or a hydride beside each metal atom, relaxed, undid that and relaxed again, and kept any form that was over 0.04 eV lower with no O–O or metal–metal bond. A wider search can still find lower ones. A sputtered or ALD film isn't made so, and its structure may differ.", "known_errors": "At 34 sites r²SCAN's search was repeated with twice the effort and another seed. Of their 50 lowest barriers, 37 stayed within 0.05 eV. The rest moved by a median of 24%, and three several-fold, mostly as the defect began in another form. At the full cutoff and with opposite finite differences, 12 hops' r²SCAN prefactors moved by 0.08 of a decade (root mean square; 20%), but the harmonic approximation itself wasn't tested. Converged again in cells eight times as large, in r²SCAN at the lower cutoff, 61 barriers moved by 0.10 eV (root mean square; 12% of their mean), and most where the defect rearranges the film widely. Nine more had saddles whose filled level lay over r²SCAN's conduction edge or within 0.3 eV of it, and at least four of those ionised. Even with their electrons kept at the defect, the nine fell by 25% on average (17% in HSE06 at those structures), and two by over 75%. At the same structures, 31 r²SCAN barriers differed in VASP by 0.05 eV (root mean square; 6%). Against the RPA at the same structures, 36 barriers of defects with H were on average 12% lower in r²SCAN, and 7 to 8% in HSE06 and DD-PBE0, while HISS's scattered by 12%. For 24 of bare vacancies, the root mean square difference was 5% in HSE06 and DD-PBE0, 10% in r²SCAN and 14% in HISS. ", "lab_check": "We found no measured barrier or rate that is known to be this defect's, so these values are unchecked. Models of films' anneals and transistors' drift that were built on like calculations have missed their tests against measurements.", "cell": {"atoms": "In42 Ga14 Zn14 O98", "side_Å": 13.04, "film's_density_g/cm³": 6.27}, "site": "cell 6, site 152 (In2Zn2), an O that was chosen at random, apart from its cell's others", "charges": [{"charge": "+2", "start": {"vacant_O_site_in_the_perfect_film,_which_isn't_the_chosen_one": {"its_metals_(and_how_many_O_each_has)": "Zn at 2.06 Å (4 O), In at 2.12 Å (5 O), In at 2.19 Å (5 O), In at 2.37 Å (6 O)", "Bader_charge_e": -1.29, "electron's_potential_energy_over_the_mean_at_O_eV": 0.27}}, "search": "20 relaxations at neighbouring places, 55 NEBs and 60 saddles, after pooling with another search in this cell", "hops": [{"hop": "the vacancy moves", "saddles_on_the_way": 1, "film's_change": {"furthest_move": "O by 2.02 Å", "move_over_0.5_Å": "2 O and 1 Zn", "bonds_broken": "1 In–O and 1 Zn–O", "bonds_made": "2 In–O"}, "saddle": {"its_unstable_mode_moves_most": "O", "moving_O's_metals": "Zn at 1.82 Å (4 O), Zn at 2.00 Å (4 O), In at 2.09 Å (5 O)", "atoms_within_3.5_Å_of_the_moving_O_xyz": "O 0.00 0.00 0.00; Zn 1.28 1.29 -0.07; Zn -1.10 -0.46 1.60; In -1.24 -0.89 -1.43; O -1.22 -2.15 0.42; O 0.13 0.36 2.78; In 0.80 -2.75 0.39; O -2.00 1.04 -1.92; O 0.32 -0.99 -2.81; O 0.52 3.18 -0.37; In -1.52 2.83 -0.73; O 2.04 1.58 -2.15; O 2.22 -1.88 1.75; O 3.01 1.44 0.70", "imaginary_wavenumber_cm⁻¹": 126}, "end": {"metals_about_the_emptied_site": "In2Zn2"}, "end_over_the_start_eV": {"r²SCAN": 0.2, "HSE06": 0.3, "DD-PBE0": 0.31, "HISS": 0.46, "HSE06, relaxed": 0.3}, "barrier_eV": {"r²SCAN": 0.65, "HSE06": 0.68, "DD-PBE0": 0.68, "HISS": 0.71, "HSE06, relaxed": 0.67}, "barrier's_range_across_methods": {"eV": 0.07, "percent_of_their_mean": 10}, "zero-point_change_eV": -0.02, "rates": {"100 °C": {"prefactor_THz": 14.0, "log10_of_the_rate_per_second": {"r²SCAN": 4.4, "HSE06": 4.0, "DD-PBE0": 3.9, "HISS": 3.5, "HSE06, relaxed": 4.0}, "range_in_decades": 0.9}, "250 °C": {"prefactor_THz": 14.0, "log10_of_the_rate_per_second": {"r²SCAN": 6.9, "HSE06": 6.6, "DD-PBE0": 6.6, "HISS": 6.3, "HSE06, relaxed": 6.6}, "range_in_decades": 0.6}, "400 °C": {"prefactor_THz": 14.0, "log10_of_the_rate_per_second": {"r²SCAN": 8.3, "HSE06": 8.1, "DD-PBE0": 8.0, "HISS": 7.8, "HSE06, relaxed": 8.1}, "range_in_decades": 0.5}}}, {"hop": "the vacancy moves", "saddles_on_the_way": 3, "at_the_highest": "a rearrangement on the way", "film's_change": {"furthest_move": "O by 2.04 Å", "move_over_0.5_Å": "6 O and 1 Zn", "bonds_broken": "4 In–O and 2 Zn–O", "bonds_made": "4 In–O, 2 Ga–O and 3 Zn–O"}, "saddle": {"its_unstable_mode_moves_most": "Zn", "moving_O's_metals": "In at 2.14 Å (5 O), In at 2.25 Å (5 O), In at 2.30 Å (6 O)", "atoms_within_3.5_Å_of_the_moving_O_xyz": "O 0.00 0.00 0.00; In 0.95 0.75 -1.77; In -2.17 -0.34 0.50; In 0.30 1.78 1.43; Zn 0.70 -2.49 -0.05; O -1.24 0.67 2.26; O 1.25 2.51 -0.45; O -0.28 -0.41 -2.92; O 0.22 -2.38 1.85; O 2.37 1.12 1.86; O 3.08 0.46 -1.05; O -2.88 -1.16 -1.25; Zn -0.97 -1.16 2.99; In 3.26 -0.69 0.64", "imaginary_wavenumber_cm⁻¹": 100}, "end": {"metals_about_the_emptied_site": "In2Zn"}, "end_over_the_start_eV": {"r²SCAN": 0.49, "HSE06": 0.52, "DD-PBE0": 0.53, "HISS": 0.66}, "barrier_eV": {"r²SCAN": 0.97, "HSE06": 1.1, "DD-PBE0": 1.13, "HISS": 1.4, "HSE06, relaxed": 1.1}, "barrier's_range_across_methods": {"eV": 0.43, "percent_of_their_mean": 37}, "zero-point_change_eV": -0.1, "rates": {"100 °C": {"prefactor_THz": 1600.0, "log10_of_the_rate_per_second": {"r²SCAN": 2.1, "HSE06": 0.3, "DD-PBE0": 0.0, "HISS": -3.7, "HSE06, relaxed": 0.3}, "range_in_decades": 5.8}, "250 °C": {"prefactor_THz": 1100.0, "log10_of_the_rate_per_second": {"r²SCAN": 5.7, "HSE06": 4.4, "DD-PBE0": 4.2, "HISS": 1.6, "HSE06, relaxed": 4.4}, "range_in_decades": 4.1}, "400 °C": {"prefactor_THz": 960.0, "log10_of_the_rate_per_second": {"r²SCAN": 7.7, "HSE06": 6.7, "DD-PBE0": 6.6, "HISS": 4.5, "HSE06, relaxed": 6.7}, "range_in_decades": 3.2}}, "notes": ["At the end, relaxing in HSE06 led to another structure, with a move of 0.6 Å, so that has no value."]}, {"hop": "the vacancy moves", "saddles_on_the_way": 2, "film's_change": {"furthest_move": "O by 2.39 Å", "move_over_0.5_Å": "6 O and 2 In", "bonds_broken": "4 In–O and 1 Zn–O", "bonds_made": "3 In–O, 2 Ga–O and 2 Zn–O"}, "saddle": {"its_unstable_mode_moves_most": "O", "moving_O's_metals": "In at 2.07 Å (5 O), In at 2.18 Å (6 O), In at 2.24 Å (6 O)", "atoms_within_3.5_Å_of_the_moving_O_xyz": "O 0.00 0.00 0.00; In 1.90 0.39 0.73; In -1.98 -0.60 -0.70; In -0.57 1.99 -0.85; O 1.56 2.06 -0.65; O -1.16 0.48 -2.50; O -2.14 -1.51 1.32; O -2.64 1.39 -0.16; O 1.66 -0.91 2.41; In 0.91 -2.67 -1.29; O -1.21 -2.61 -1.21", "imaginary_wavenumber_cm⁻¹": 75}, "end": {"metals_about_the_emptied_site": "In3"}, "end_over_the_start_eV": {"r²SCAN": 0.59, "HSE06": 0.64, "DD-PBE0": 0.66, "HISS": 0.82, "HSE06, relaxed": 0.62}, "barrier_eV": {"r²SCAN": 1.02, "HSE06": 1.15, "DD-PBE0": 1.17, "HISS": 1.39, "HSE06, relaxed": 1.14}, "barrier's_range_across_methods": {"eV": 0.37, "percent_of_their_mean": 31}, "zero-point_change_eV": -0.07, "rates": {"100 °C": {"prefactor_THz": 120.0, "log10_of_the_rate_per_second": {"r²SCAN": 0.3, "HSE06": -1.5, "DD-PBE0": -1.7, "HISS": -4.7, "HSE06, relaxed": -1.4}, "range_in_decades": 4.9}, "250 °C": {"prefactor_THz": 94.0, "log10_of_the_rate_per_second": {"r²SCAN": 4.1, "HSE06": 2.9, "DD-PBE0": 2.7, "HISS": 0.6, "HSE06, relaxed": 2.9}, "range_in_decades": 3.5}, "400 °C": {"prefactor_THz": 83.0, "log10_of_the_rate_per_second": {"r²SCAN": 6.3, "HSE06": 5.3, "DD-PBE0": 5.2, "HISS": 3.5, "HSE06, relaxed": 5.4}, "range_in_decades": 2.7}}}]}, {"charge": "0", "start": {"vacant_O_site_in_the_perfect_film": {"its_metals_(and_how_many_O_each_has)": "Zn at 1.94 Å (4 O), Zn at 1.96 Å (4 O), In at 2.09 Å (6 O), In at 2.29 Å (5 O)", "Bader_charge_e": -1.28, "electron's_potential_energy_over_the_mean_at_O_eV": 0.02}, "trapped_electrons": {"of_the_highest_filled_level": "Zn with 3 O has 16% (and gains 0.39 e), In with 5 O has 12% (and gains 0.42 e), Zn with 3 O has 12% (and gains 0.32 e)", "closest_of_those_metals": "Zn–Zn at 2.70 Å, against 3.21 in the perfect film"}}, "search": "13 relaxations at neighbouring places, 14 NEBs and 13 saddles", "ionising": "It can give electrons to the conduction band. In r²SCAN the lowest such way found has its top 0.14 eV over the start. That is only an upper bound, and has no rate, since the band lies well over its true edge at this k-point. That way is lower than any hop that was found at this charge, so in r²SCAN it would probably ionise first.", "hops": [{"hop": "the O about it rearrange, while its electrons stay on the same two metals", "saddles_on_the_way": 1, "film's_change": {"furthest_move": "O by 2.48 Å", "move_over_0.5_Å": "5 O and 1 In", "bonds_broken": "4 In–O", "bonds_made": "8 In–O, 1 Ga–O and 1 Zn–O"}, "saddle": {"its_unstable_mode_moves_most": "O", "moving_O's_metals": "Zn at 1.91 Å (4 O), Zn at 2.07 Å (4 O), In at 2.12 Å (3 O)", "atoms_within_3.5_Å_of_the_moving_O_xyz": "O 0.00 0.00 0.00; Zn -0.71 0.57 -1.68; Zn -0.57 -0.44 1.94; In 1.60 -1.38 0.23; O 1.17 0.49 2.22; O -0.17 -1.16 -2.60; O -2.32 0.33 1.78; In 0.80 2.42 1.52; In -1.15 -2.51 -1.34; O -2.62 0.79 -1.42; O 2.43 0.09 -1.91; Zn -3.22 -0.17 0.20", "imaginary_wavenumber_cm⁻¹": 147}, "end": {"trapped_electrons": {"of_the_highest_filled_level": "In with 4 O has 21% (and gains 0.74 e), Zn with 3 O has 15% (and gains 0.32 e)", "closest_of_those_metals": "In–Zn at 2.61 Å, against 3.76 in the perfect film"}, "metals_about_the_emptied_site": "In3Zn"}, "end_over_the_start_eV": {"r²SCAN": 1.18, "HSE06": 1.42, "DD-PBE0": 1.44, "HISS": 1.78}, "barrier_eV": {"r²SCAN": 1.82, "HSE06": 2.07, "DD-PBE0": 2.1, "HISS": 2.5, "HSE06, relaxed": 2.05}, "barrier's_range_across_methods": {"eV": 0.68, "percent_of_their_mean": 32}, "zero-point_change_eV": -0.09, "rates": {"100 °C": {"prefactor_THz": 3300.0, "log10_of_the_rate_per_second": {"r²SCAN": -9.1, "HSE06": -12.4, "DD-PBE0": -12.9, "HISS": -18.3, "HSE06, relaxed": -12.1}, "range_in_decades": 9.2}, "250 °C": {"prefactor_THz": 2400.0, "log10_of_the_rate_per_second": {"r²SCAN": -2.2, "HSE06": -4.5, "DD-PBE0": -4.9, "HISS": -8.7, "HSE06, relaxed": -4.4}, "range_in_decades": 6.5}, "400 °C": {"prefactor_THz": 2100.0, "log10_of_the_rate_per_second": {"r²SCAN": 1.7, "HSE06": -0.2, "DD-PBE0": -0.4, "HISS": -3.4, "HSE06, relaxed": 0.0}, "range_in_decades": 5.1}}, "notes": ["At the end, relaxing in HSE06 led to another structure, with a move of 0.9 Å, so that has no value.", "Its prefactor is unusually large, as the modes are much softer at the saddle. The harmonic rate may be too high."]}]}], "note_on_the_runs": "A run of rough relaxations has up to four, with the time of all and the steps of the longest.", "run_times": ["rough r²SCAN relaxations of a search, in our DFT code, 10 runs (167 atoms): 106 to 466 s each on 8 vCPUs (AMD EPYC).", "rough r²SCAN bands, with their saddles and descents, in our DFT code, 69 runs (167 atoms): 128 to 1,642 s each on 8 vCPUs (AMD EPYC, AMD EPYC 9755, Intel Xeon).", "a rough r²SCAN saddle and its descents, in our DFT code, 2 runs (167 atoms): 281 to 283 s each on 4 vCPUs (AMD EPYC).", "r²SCAN saddle search and single point, in our DFT code, 5 runs (167 atoms): 281 to 538 s each on 8 vCPUs (AMD EPYC, AMD EPYC 9755).", "single points in HSE06, DD-PBE0, HISS, with the search for lower states, in our DFT code, 2 runs (167 atoms): 38 to 39 s each on one H100.", "HSE06 saddle search and single point, in our DFT code (167 atoms): 42 s on one H100.", "r²SCAN relaxation and single point, in our DFT code, 4 runs (167 atoms): 216 to 319 s each on 8 vCPUs (AMD EPYC, AMD EPYC 9755).", "HSE06 relaxation and single point, in our DFT code (167 atoms): 22 s on one H100.", "the whole cell's rough r²SCAN force constants, by finite differences, in our DFT code, 3 runs (167 atoms): 167 to 194 s each on one H100.", "single points in HSE06, DD-PBE0, HISS, with the search for lower states, in our DFT code, 6 runs (167 atoms): 40 to 103 s each on one H200.", "HSE06 saddle search and single point, in our DFT code, 3 runs (167 atoms): 29 to 38 s each on one H200.", "HSE06 relaxation and single point, in our DFT code, 3 runs (167 atoms): 26 to 29 s each on one H200.", "the whole cell's rough r²SCAN force constants, by finite differences, in our DFT code, 4 runs (167 atoms): 187 to 207 s each on one H200.", "single points in r²SCAN, HSE06, DD-PBE0, HISS, with the search for lower states, in our DFT code, 2 runs (167 atoms): 40 to 43 s each on one H100."]}